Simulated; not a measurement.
{"title": "Ordered monolayers of R–PO(OH)₂ (R = 1H,1H,2H,2H-perfluorodecyl) on bare Cu(100)", "method": "Plane-wave PAW DFT in VASP 6.6.1, at 0 K with no vibrations. rev-vdW-DF2 relaxed the structures, and r²SCAN+rVV10, optB88-vdW and BEEF-vdW are single points on those. The three vdW-DFs use VASP's recommended PAW datasets at 500 eV, and r²SCAN+rVV10 harder ones at 600 eV. The single points have real-space projectors, a dipole correction and on a metal a finer mesh of k-points than the relaxations. Smearing is Gaussian, of 0.15 eV on a metal and otherwise 0.03, and energies are extrapolated to none. At each density, rigid molecules with extended chains were packed from random starts, the learned potential PET-MAD-S with D3 relaxed and varied the best of those, and DFT relaxed the lowest few. The free molecule is the lowest of up to four conformers, with its chain extended. A second search on the potential began from the lowest arrangements of the heads and their protons that it had found with ethyl tails.", "known_errors": "This kind of calculation missed our marks against measured monolayers, each of which was compared at its measured density, or else at the one with the lowest energy per molecule. For 33 layers the change of work function was off by 0.5 to 0.6 eV (69 to 87%, by the functional), mostly too negative, which is about as poor as guessing one value. Only 8 of those were measured from a clean face, and there rev-vdW-DF2 was off by 0.4 eV (56%). The tilts of 22 were off by 23° (109%), mostly too large. The thicknesses of 13 were off by 18%, and the densities of 18 by 19%, both mostly too small. The energies are unchecked. A second, harder search of 55 random layers found a packing over 0.1 eV lower for 3 of them, by up to 0.3 eV (16%). It moved their changes of work function, which depend strongly on the packing, by about 0.14 eV (12%) on average, and by up to 1.6 eV. Finer k-points moved 16 layers' energies by at most 0.02 eV (0.3% on average). The layer is a perfect crystal with at most three molecules in its cell, on a flat face. So small a cell can space the heads unevenly, which overstates a layer's crowding. A real layer has disordered chains, domains and pinholes, and may rebuild the face, as thiolates do on Cu, Ag and Au by binding adatoms. The search started from the stated form of the head, with acidic protons free to move, so another form may be lower. No barrier to forming the layer, or to its falling apart, was calculated. The energies leave out the entropy that a gas loses on binding, and any solvent, so they don't by themselves say which density forms. ", "face": {"name": "bare Cu(100)", "made": "The slab was cut from the bulk crystal, with 4 atomic layers. The lowest 2 are held at the bulk's places. It keeps the lattice constants of r²SCAN+rVV10, and was relaxed again in each layer's own cell."}, "molecule": {"formula": "C₁₀H₆F₁₇O₃P", "smiles": "OP(=O)(O)CCC(F)(F)C(F)(F)C(F)(F)C(F)(F)C(F)(F)C(F)(F)C(F)(F)C(F)(F)F", "R": "1H,1H,2H,2H-perfluorodecyl"}, "equation": "R–PO(OH)₂ → RPO₃H* + ½ H₂", "notation": "* marks what is on the face, and a negative energy is downhill from the clean face and the gas. A tilt is from the face's normal, and the thickness runs from the clean face's highest atom to each molecule's highest, both other than H, and is averaged over the cell's molecules. The change of work function is that of the vacuum level over the face, against that under the slab.", "layers": [{"molecules_per_nm²": 3.16, "area_per_molecule_Å²": 31.7, "molecules_in_the_cell": 1, "k_points": "7×7", "energy_of_the_equation_per_molecule_eV": {"rev-vdW-DF2": -2.07, "r²SCAN+rVV10": -2.62, "optB88-vdW": -2.74, "BEEF-vdW": -1.92}, "energy_per_area_in_rev-vdW-DF2_eV_per_nm²": -6.5, "change_of_work_function_eV": {"rev-vdW-DF2": 0.26, "r²SCAN+rVV10": 0.24, "optB88-vdW": 0.28, "BEEF-vdW": 0.43}, "work_function_of_the_clean_slab_eV": {"rev-vdW-DF2": 4.81, "r²SCAN+rVV10": 4.66, "optB88-vdW": 4.85, "BEEF-vdW": 4.73}, "tilt_of_each_tail_degrees": [43], "thickness_Å": 13.6, "gauche_bonds_within_the_cell's_tails": 0, "each_molecule's_bonds_to_the_face_Å": ["O–Cu 2.08, O–Cu 2.11, O–Cu 2.13"], "packings_relaxed_with_the_potential": 239, "DFT's_other_packings_above_it_eV_per_molecule": [0.01, 0.03]}, {"molecules_per_nm²": 2.63, "area_per_molecule_Å²": 38.0, "molecules_in_the_cell": 1, "k_points": "8×6", "energy_of_the_equation_per_molecule_eV": {"rev-vdW-DF2": -2.22, "r²SCAN+rVV10": -2.69, "optB88-vdW": -2.81, "BEEF-vdW": -2.05}, "energy_per_area_in_rev-vdW-DF2_eV_per_nm²": -5.8, "change_of_work_function_eV": {"rev-vdW-DF2": 0.27, "r²SCAN+rVV10": 0.26, "optB88-vdW": 0.31, "BEEF-vdW": 0.42}, "work_function_of_the_clean_slab_eV": {"rev-vdW-DF2": 4.81, "r²SCAN+rVV10": 4.66, "optB88-vdW": 4.83, "BEEF-vdW": 4.73}, "tilt_of_each_tail_degrees": [52], "thickness_Å": 12.3, "gauche_bonds_within_the_cell's_tails": 0, "each_molecule's_bonds_to_the_face_Å": ["O–Cu 2.03, O–Cu 2.10, O–Cu 2.34"], "packings_relaxed_with_the_potential": 234, "DFT's_other_packings_above_it_eV_per_molecule": [0.07, 0.1, 0.18]}, {"molecules_per_nm²": 2.25, "area_per_molecule_Å²": 44.4, "molecules_in_the_cell": 1, "k_points": "5×7", "energy_of_the_equation_per_molecule_eV": {"rev-vdW-DF2": -2.08, "r²SCAN+rVV10": -2.63, "optB88-vdW": -2.61, "BEEF-vdW": -1.77}, "energy_per_area_in_rev-vdW-DF2_eV_per_nm²": -4.7, "change_of_work_function_eV": {"rev-vdW-DF2": -0.57, "r²SCAN+rVV10": -0.59, "optB88-vdW": -0.57, "BEEF-vdW": -0.46}, "work_function_of_the_clean_slab_eV": {"rev-vdW-DF2": 4.81, "r²SCAN+rVV10": 4.65, "optB88-vdW": 4.85, "BEEF-vdW": 4.73}, "tilt_of_each_tail_degrees": [55], "thickness_Å": 11.1, "gauche_bonds_within_the_cell's_tails": 0, "each_molecule's_bonds_to_the_face_Å": ["O–Cu 2.06, O–Cu 2.09, O–Cu 2.16, O–Cu 2.29"], "packings_relaxed_with_the_potential": 236, "DFT's_other_packings_above_it_eV_per_molecule": [0.02, 0.03, 0.08]}], "between_the_densities": {"molecules_per_nm²_with_the_lowest_energy_per_molecule": {"rev-vdW-DF2": 2.63, "r²SCAN+rVV10": 2.63, "optB88-vdW": 2.63, "BEEF-vdW": 2.63}, "one_density_is_within_0.05_eV_of_the_lowest_in_every_method": true, "energy_of_each_added_molecule_eV": {"from 2.25 to 2.63 per nm²": {"rev-vdW-DF2": -3.0, "r²SCAN+rVV10": -3.1, "optB88-vdW": -4.1, "BEEF-vdW": -3.7}, "from 2.63 to 3.16 per nm²": {"rev-vdW-DF2": -1.4, "r²SCAN+rVV10": -2.2, "optB88-vdW": -2.4, "BEEF-vdW": -1.3}}, "note": "An added molecule's energy is a small difference between two layers, which magnifies their errors several times."}, "structure_of_one_layer": {"molecules_per_nm²": 3.16, "cell_Å": [[-5.035, 2.518, 0.0], [-2.518, -5.035, 0.0], [0.0, 0.0, 42.0]], "atoms_Å": ["Cu -3.78 -1.26 1.00 held", "Cu -2.52 0.00 2.78 held", "Cu -3.76 -3.78 4.59", "Cu -2.54 -2.46 6.44", "Cu -3.78 1.26 1.00 held", "Cu -5.04 -2.52 2.78 held", "Cu -3.78 -1.26 4.62", "Cu -2.51 0.01 6.34", "Cu -1.26 -1.26 1.00 held", "Cu 0.00 0.00 2.78 held", "Cu -6.28 -1.24 4.62", "Cu -4.97 -0.01 6.54", "Cu -3.78 -3.78 1.00 held", "Cu -2.52 -2.52 2.78 held", "Cu -1.24 -1.28 4.65", "Cu -0.02 -0.00 6.43", "Cu -6.29 -1.26 1.00 held", "Cu -5.04 0.00 2.78 held", "Cu -3.81 1.26 4.62", "Cu -5.04 -2.55 6.34", "O -2.48 -3.72 8.10", "P -1.26 -3.66 9.04", "O -0.12 -2.73 8.63", "O -0.66 -5.15 9.18", "C -1.87 -3.24 10.68", "C -2.13 -1.74 10.89", "C -2.84 -1.54 12.23", "F -2.27 -2.35 13.19", "F -4.16 -1.93 12.11", "C -2.81 -0.08 12.77", "F -1.49 0.30 12.84", "F -3.44 0.72 11.84", "C -3.47 0.14 14.17", "F -2.88 -0.71 15.06", "F -4.79 -0.18 14.06", "C -3.36 1.60 14.75", "F -2.04 1.91 14.87", "F -3.96 2.46 13.87", "C -4.04 1.77 16.17", "F -5.36 1.47 16.05", "F -3.45 0.90 17.03", "C -3.92 3.21 16.78", "F -4.53 4.09 15.93", "F -2.60 3.54 16.89", "C -4.56 3.37 18.20", "F -5.89 3.06 18.12", "F -3.96 2.51 19.07", "C -4.46 4.80 18.82", "F -3.17 5.15 19.02", "F -5.06 5.72 18.04", "F -5.09 4.78 20.02", "H -1.32 -5.88 9.05", "H -1.15 -3.61 11.42", "H -2.81 -3.81 10.81", "H -2.77 -1.31 10.10", "H -1.17 -1.19 10.90"]}, "run_times": ["rev-vdW-DF2 relaxation of a molecule in VASP, with the learned potential PET-MAD-S choosing the steps, 3 runs (37 atoms): 749 to 2,086 s each on 32 vCPUs (AMD EPYC).", "single points of a molecule in VASP, in rev-vdW-DF2, optB88-vdW, BEEF-vdW (37 atoms): 1,159 s on 32 vCPUs (AMD EPYC).", "single points of a molecule in VASP, in r²SCAN+rVV10 (37 atoms): 684 s on 32 vCPUs (AMD EPYC).", "rev-vdW-DF2 relaxation of a molecule in VASP, with the learned potential PET-MAD-S choosing the steps (2 atoms): 160 s on 8 vCPUs (AMD EPYC).", "single points of a molecule in VASP, in rev-vdW-DF2, optB88-vdW, BEEF-vdW (2 atoms): 206 s on 8 vCPUs (AMD EPYC).", "single points of a molecule in VASP, in r²SCAN+rVV10 (2 atoms): 183 s on 8 vCPUs (AMD EPYC).", "search over packings with the learned potential PET-MAD-S and D3, 18 runs (32 to 64 atoms): 164 to 617 s each on 16 vCPUs (AMD EPYC, Intel Xeon).", "rev-vdW-DF2 relaxation in VASP, with the learned potential PET-MAD-S choosing the steps, 11 runs (56 to 64 atoms): 1,315 to 7,341 s each on 32 vCPUs (AMD EPYC).", "rev-vdW-DF2 relaxation in VASP, with the learned potential PET-MAD-S choosing the steps, 8 runs (20 to 28 atoms): 790 to 1,261 s each on 16 vCPUs (AMD EPYC, Intel Xeon).", "single points in VASP, in rev-vdW-DF2, optB88-vdW, BEEF-vdW, 5 runs (56 to 64 atoms): 2,581 to 4,965 s each on 32 vCPUs (AMD EPYC).", "single points in VASP, in r²SCAN+rVV10, 6 runs (20 to 64 atoms): 1,141 to 3,539 s each on 32 vCPUs (AMD EPYC, Intel Xeon).", "single points in VASP, in rev-vdW-DF2, with spin, 3 runs (56 to 64 atoms): 746 to 912 s each on 32 vCPUs (AMD EPYC, Intel Xeon).", "single points in VASP, in rev-vdW-DF2, optB88-vdW, BEEF-vdW, 5 runs (20 to 28 atoms): 1,850 to 3,176 s each on 16 vCPUs (AMD EPYC, Intel Xeon)."]}